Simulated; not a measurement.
{"formula": "Zr6Sn2Si", "space_group": "P-62m", "property": "plasma frequency and Fermi velocity", "method": {"name": "r²SCAN", "program": "The DFT code and BoltzTraP2 26.3.1", "known_error": "In our tests on 28 metals, its plasma frequencies missed the measured ones by 13% in the median and were mostly too high, most of all in the magnets Fe and FeSn, at 1.7 and 2.6 times the measured."}, "notes": ["BoltzTraP2 interpolated the bands from 108 irreducible k-points. The sums over the Fermi surface are at 300 K, without spin–orbit coupling. The plasma frequency is Drude's, unscreened. All electrons are taken to have one mean free path λ, which isn't calculated. Correlations that make electrons heavier are left out."], "structure": {"cell": {"a": 7.677, "c": 3.865}, "sites": [["Zr", "3f", 0.2441, 0, 0], ["Zr", "3g", 0.6079, 0, 0.5], ["Sn", "2c", "1/3", "2/3", 0], ["Si", "1b", 0, 0, 0.5]], "relaxed_in": "r²SCAN", "starting_structure": "a guess, made by putting other elements into another crystal's structure, and relaxing or resizing it with learned potentials"}, "values": {"plasma_frequency_eV": 2.66, "rms_fermi_velocity_1e5_m_per_s": 4.0, "resistivity_times_mean_free_path_1e-16_ohm_m2": 28.0, "lowest_plasma_frequency_eV": 1.6, "highest_plasma_frequency_eV": 4.01, "resistivity_times_mean_free_path_along_best_axis_1e-16_ohm_m2": 12.1, "resistivity_times_mean_free_path_along_worst_axis_1e-16_ohm_m2": 80.9}, "ground_state": {"method": "r²SCAN", "program": "dft", "energy_above_hull_meV_per_atom": 0, "magnetic_order": "none"}, "notes_on_the_results": {"notes": ["The plasma frequency is 1.60 eV in the ab plane and 4.01 along c, with a root mean square of 2.66. On their own k-mesh, these sums have 0.37 states per eV and atom at the Fermi level.", "The resistivity times λ is 80.9 × 10⁻¹⁶ Ω m² in the ab plane and 12.1 along c, with a harmonic mean of 28.0."]}, "run_times": {"this_property": ["r²SCAN single point with band energies, 2 runs (9 atoms, 250 k-points): 24 s (bands at 49 k-points) and 34 s (bands at 108 k-points) on 4 vCPUs (AMD EPYC).", "r²SCAN single point with band energies (9 atoms, 250 k-points, bands at 320 k-points): 20 s on 16 vCPUs (AMD EPYC).", "BoltzTraP2, band interpolation and Boltzmann transport, 2 runs (9 atoms, 5 bands): 3 s (49 irreducible k-points) and 3 s (108 irreducible k-points) on 4 vCPUs (AMD EPYC).", "Together these used 9.6 vCPU-minutes."]}}